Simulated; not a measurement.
{"property": "nucleation of a metal on a surface: a small cluster, flat against heaped", "metal": "Ru", "atoms": 3, "substrate": "Si(111), with one CH₃ on each top Si atom", "series": ["Ru clusters on Si(111), with one CH₃ on each top Si atom, by the number of atoms", "Clusters of 3 atoms on Si(111), with one CH₃ on each top Si atom, by the metal", "Clusters of 3 Ru atoms, by the substrate"], "slab": "The slab was cut from the bulk crystal, with 3 bilayers and an H-capped back. The lowest bilayer and its H are held. Its cell has 99 atoms. A cluster on top may be only metastable, and bindings can't be compared between metals here.", "method": "Plane-wave PAW DFT, with a dipole correction, a 2×2 k-mesh and 0.03 eV of Gaussian smearing, from which the energies are extrapolated to none. r²SCAN+rVV10 (cutoff 510 eV) chose the structures. PBEsol (510 eV) and rev-vdW-DF2 (510 eV) relaxed those again wherever they give a value, with no wider search. All are on r²SCAN+rVV10's lattice. In the DFT code each final energy had a search for lower electronic states with collinear spins, which doesn't try every magnetic order. There is no spin–orbit, zero-point or thermal term, and no vibrations were calculated. The free atom is in each method's lowest state, which needn't be the real atom's.", "search": "The learned potentials PET-MAD-S v1.6.0 and PET-OMat-S v1.0.0 (with D3) and a third one relaxed 434 random, grown and altered starts, some of them as deep as the lone adatom, and any that split or came within 4.3 Å of its periodic image was dropped. r²SCAN+rVV10 at 450 eV on a 1×1 k-mesh shifted off Γ began to relax 33 of their low structures, and went on with 15, of which 10 had the full settings. A potential also chose some of the relaxations' steps, but every structure here ends on DFT's own forces (at most 0.06 eV/Å, or 0.08 in the other relaxed methods). The lone adatom was relaxed from a structure that another search had found.", "definitions": "A cluster is heaped if an atom sits on top of others, or stands over 1.2 Å above one and clearly further from the slab, so an upright one counts. Any other is called flat, and can be tilted, puckered or even three-dimensional. Either may be a saddle. One under which a bond of the slab has parted counts apart, as reacted. Reactions, alloying and defects weren't searched for. But for their difference, the energies are of the lower of flat and heaped, and a positive binding is a gain.", "known_errors": "This method missed our own marks against measurements. In r²SCAN+rVV10, dimers' binding on metals had a median error of 47% (0.09 eV; always guessing the measured median gives 34%), too strong in 6 of 14, with the right sign in 10 of 11 changes over 0.1 eV. Lone atoms' binding, nearly all on metals, had a median error of 26% (0.53 eV; always guessing the measured median gives 15%), too strong in 21 of 26, with the right sign in 48 of 62 changes over 0.1 eV. Whether the flat cluster of six is the lower gave the observed wetting in 50 of 59 pairs, and wrongly said 'wets' in 9 and 'does not wet' in 0, while guessing that metals alone are wetted gets 50. No nitride, silica or passivated face was among these. A search of twice the effort from another seed, on 25 random pairs of this sort, ended over 0.1 eV lower for 8 of 129 structures and as much higher for 1 (by at most 1.2 eV, or 11% of that one's binding against free atoms). It found 6 forms that the first hadn't, and missed 3. With a denser mesh (and a metal one layer thicker) or a wider sheet, the binding per atom of 12 clusters of four against free atoms moved by at most 0.09 eV (2%). Heaped less flat moved by at most 0.11 eV (10% of its mean size), but for one case whose new search missed the lowest heap, by 2.0 eV.", "doubts": ["Some of these results are doubtful; see the notes after them."], "note": "Its flat form's atoms differ in height by 1.3 Å, so that form isn't a level layer.", "energies_eV": {"heaped less flat, for the whole cluster (positive if flat is lower)": {"r²SCAN+rVV10": 9.08, "PBEsol": 11.15, "rev-vdW-DF2": 9.01}, "binding per atom, against lone adatoms": {"r²SCAN+rVV10": 0.6, "PBEsol": 0.66, "rev-vdW-DF2": 0.69}, "binding of the last atom, against a lone adatom": {"r²SCAN+rVV10": 1.24, "PBEsol": 1.26, "rev-vdW-DF2": 1.33}, "energy per atom over the bulk metal": {"r²SCAN+rVV10": 1.14, "PBEsol": 0.77, "rev-vdW-DF2": 1.26}, "binding per atom, against free atoms": {"r²SCAN+rVV10": 5.53, "PBEsol": 6.99, "rev-vdW-DF2": 5.9}}, "agreement_on_the_sign": {"heaped less flat, for the whole cluster (positive if flat is lower)": "all 3 methods agree", "binding per atom, against lone adatoms": "all 3 methods agree"}, "reacted_over_the_lowest_intact_in_r²SCAN+rVV10_eV": -0.27, "structures_in_r²SCAN+rVV10": {"surface_cell_ang": [[11.53, 0.0], [-5.77, 9.99]], "flat": {"shape": "planar", "raised_atoms": 0, "distances_between_neighbours_ang": [2.82, 2.85], "each_atom's_nearest_in_the_slab_ang": ["Si 2.31, Si 2.42, Si 2.46, Si 2.47, Si 2.53, Si 2.62", "Si 2.37, Si 2.43, Si 2.46, Si 2.47, Si 2.54, Si 2.62", "Si 2.35, Si 2.37, Si 2.46, Si 2.46, Si 2.54, Si 2.59"], "heights_over_the_clean_slab's_highest_atom_but_H_ang": [-3.14, -4.46, -3.15], "largest_move_of_a_slab_atom_but_H_ang": 0.67, "atoms'_Hirshfeld_moments_muB": [0.1, 0.2, 0.1], "moment_of_the_cell_muB": 1.0, "work_function_eV": 3.23, "binding_within_the_cluster_lifted_off_and_frozen_eV": 3.43, "binding_of_that_frozen_cluster_to_the_slab_eV": 13.17, "distance_to_its_periodic_image_ang": 7.8, "atoms_from_its_middle_ang": ["Ru -1.86 -0.56 0.44", "Ru 0.02 1.13 -0.88", "Ru 1.84 -0.57 0.44"], "nearest_slab_atoms_ang": ["Si -0.04 -1.84 1.06", "Si 0.01 -1.20 -1.29", "Si 4.01 -1.40 0.92", "Si -4.07 -1.40 0.93", "Si -0.01 0.66 1.50", "Si 2.01 -2.57 1.86", "Si 2.08 2.27 -1.60", "Si -2.08 2.25 -1.57", "Si -2.17 -2.58 1.83", "Si -2.02 1.94 0.71", "Si 1.98 1.95 0.68", "Si 0.00 3.26 -2.27", "Si 1.96 0.02 -2.23", "Si -1.96 0.00 -2.22", "Si 3.87 0.80 1.67", "Si -3.89 0.81 1.69", "Si -3.86 -1.24 -1.42", "Si 3.85 -1.23 -1.42"]}, "heaped": {"shape": "planar", "raised_atoms": 1, "distances_between_neighbours_ang": [2.32, 2.33, 2.42], "each_atom's_nearest_in_the_slab_ang": ["H 2.16, C 2.58", "H 4.22", "H 2.27, H 2.29, C 2.58"], "heights_over_the_clean_slab's_highest_atom_but_H_ang": [2.43, 4.4, 2.41], "largest_move_of_a_slab_atom_but_H_ang": 0.09, "bader_charge_e": 0.03, "atoms'_Hirshfeld_moments_muB": [2.6, 2.6, 2.6], "moment_of_the_cell_muB": 8.0, "highest_filled_and_lowest_empty_level_on_the_mesh_from_the_vacuum_eV": [-3.73, -3.43], "binding_within_the_cluster_lifted_off_and_frozen_eV": 6.57, "binding_of_that_frozen_cluster_to_the_slab_eV": 0.94, "distance_to_its_periodic_image_ang": 9.1, "atoms_from_its_middle_ang": ["Ru 1.22 -0.02 -0.65", "Ru -0.02 0.10 1.32", "Ru -1.20 -0.08 -0.67"], "nearest_slab_atoms_ang": ["H 0.92 -0.39 -2.76", "H -1.39 -1.04 -2.72", "H -1.63 0.76 -2.76", "H 2.36 0.71 -2.74", "C -2.02 -0.22 -3.11", "C 1.96 -0.25 -3.11", "H 2.59 -1.07 -2.75", "H -3.04 -0.35 -2.76", "H 0.54 2.28 -2.64", "H 0.30 -2.60 -2.64"]}, "reacted": {"shape": "planar", "distances_between_neighbours_ang": [2.82, 3.21], "each_atom's_nearest_in_the_slab_ang": ["Si 2.33, Si 2.40, Si 2.41, Si 2.43, Si 2.46, Si 2.55", "Si 2.38, Si 2.41, Si 2.42, Si 2.42, Si 2.51, Si 2.52", "Si 2.29, Si 2.32, Si 2.33, Si 2.37"], "heights_over_the_clean_slab's_highest_atom_but_H_ang": [-4.11, -3.49, -3.23], "slab_bonds_parted": {"Si–Si": 1}, "largest_move_of_a_slab_atom_but_H_ang": 1.17, "atoms'_Hirshfeld_moments_muB": [0.0, 0.0, 0.0], "moment_of_the_cell_muB": 0.0, "highest_filled_and_lowest_empty_level_on_the_mesh_from_the_vacuum_eV": [-3.69, -3.31], "distance_to_its_periodic_image_ang": 8.1, "atoms_from_its_middle_ang": ["Ru 0.98 1.71 -0.50", "Ru -1.45 0.43 0.12", "Ru 0.46 -2.14 0.38"], "nearest_slab_atoms_ang": ["Si 0.69 0.01 1.16", "Si -1.35 -1.92 1.81", "Si 2.79 2.67 -1.61", "Si 0.72 -0.66 -1.40", "Si 2.46 -2.03 1.65", "Si -0.59 2.34 1.24", "Si -3.14 1.23 1.63", "Si 2.51 2.47 1.20", "Si -1.29 0.21 -2.29", "Si -1.18 2.37 -1.45", "Si -3.34 -1.01 0.97", "Si 0.76 3.64 -2.24", "Si -1.18 -4.18 0.97", "Si -3.23 -0.88 -1.42", "Si 0.80 -2.96 -2.19", "Si 2.68 0.42 -2.24", "Si -1.15 -4.05 -1.39", "Si 2.64 -4.26 0.90", "Si 1.02 1.59 2.81"]}}, "lone_adatom": {"binding_against_the_free_atom_eV": {"r²SCAN+rVV10": 4.93, "PBEsol": 6.33, "rev-vdW-DF2": 5.2}, "in_r²SCAN+rVV10": {"each_atom's_nearest_in_the_slab_ang": ["Si 2.43, Si 2.43, Si 2.43, Si 2.46, Si 2.72, Si 2.72"], "heights_over_the_clean_slab's_highest_atom_but_H_ang": [-4.27], "largest_move_of_a_slab_atom_but_H_ang": 0.1, "bader_charge_e": -0.4, "atoms'_Hirshfeld_moments_muB": [1.0], "moment_of_the_cell_muB": 2.0, "highest_filled_and_lowest_empty_level_on_the_mesh_from_the_vacuum_eV": [-3.65, -3.18]}}, "free_atom's_unpaired_electrons": {"r²SCAN+rVV10": 4.0, "PBEsol": 4.0, "rev-vdW-DF2": 4.0, "HSE06+D3(BJ)": 4.0}, "bulk_metal_cohesive_energy_eV": {"r²SCAN+rVV10": 6.67, "PBEsol": 7.77, "rev-vdW-DF2": 7.16}, "clean_slab_in_r²SCAN+rVV10": {"band_edges_from_the_vacuum_on_a_3x3_mesh_through_Gamma_eV": [-3.96, -2.72]}, "other_runs": "Those of the lone adatom, the clean slab and the other references are in this pair's record of two atoms, and each smaller cluster's in its own.", "notes_on_the_results": {"doubts": ["The lone adatom lies 4.3 Å below the slab's highest atom but H, and so in the surface or a hollow of it.", "An atom of the flat cluster of 2 lies 4.4 Å below the slab's highest atom but H, and so in the surface or a hollow of it.", "An atom of the flat cluster lies 4.5 Å below the slab's highest atom but H, and so in the surface or a hollow of it.", "The cluster that the energies use lies wholly beneath the slab's top layer, so they say nothing of how the metal binds to this surface or wets it.", "The flat cluster lies down in the surface or beneath it, and the heaped one higher, so heaped less flat compares two places, and isn't a preference of shape.", "With 3 Ru a reacted structure lies lower in r²SCAN+rVV10, so the intact ones that the energies use are only metastable."]}, "run_times": ["relaxations with a learned potential, and not DFT, 4 runs (102 atoms): 1 to 17 s each on one shared H100.", "search for a cluster's structures on the learned potential PET-MAD-S v1.6.0 (102 atoms): 743 s on 8 vCPUs (AMD EPYC).", "search for a cluster's structures on the learned potential PET-OMat-S v1.0.0 (102 atoms): 730 s on 8 vCPUs (AMD EPYC).", "r²SCAN+rVV10 points of a first look at a cluster, in the DFT code, 8 runs (102 atoms): 268 to 772 s each on 8 vCPUs (AMD EPYC, Intel Xeon).", "r²SCAN+rVV10 points of a first look at a cluster (first steps chosen on PET-OMat-S v1.0.0, corrected to them), in the DFT code, 10 runs (102 atoms): 133 to 469 s each on 8 vCPUs (AMD EPYC, Intel Xeon).", "r²SCAN+rVV10 points of a first look at a cluster (first steps chosen on PET-MAD-S v1.6.0, corrected to them), in the DFT code, 7 runs (102 atoms): 140 to 405 s each on 8 vCPUs (AMD EPYC, Intel Xeon).", "r²SCAN+rVV10 points that relax a cluster, in the DFT code, 5 runs (102 atoms): 58 to 1,757 s each on 8 vCPUs (AMD EPYC).", "r²SCAN+rVV10 points that relax a cluster (first steps chosen on PET-MAD-S v1.6.0, corrected to them), in the DFT code, 3 runs (102 atoms): 49 to 308 s each on 8 vCPUs (AMD EPYC).", "r²SCAN+rVV10 points that relax a cluster (first steps chosen on PET-OMat-S v1.0.0, corrected to them), in the DFT code, 4 runs (102 atoms): 40 to 167 s each on 8 vCPUs (AMD EPYC).", "r²SCAN+rVV10 points that relax a cluster, with the search for lower states, in the DFT code, 4 runs (102 atoms): 1,026 to 2,968 s each on 16 vCPUs (AMD EPYC, Intel Xeon).", "r²SCAN+rVV10 points that relax a cluster, with the search for lower states (first steps chosen on PET-OMat-S v1.0.0, corrected to them), in the DFT code, 4 runs (102 atoms): 360 to 1,906 s each on 16 vCPUs (AMD EPYC, Intel Xeon).", "r²SCAN+rVV10 points that relax a cluster, with the search for lower states (first steps chosen on PET-MAD-S v1.6.0, corrected to them), in the DFT code, 2 runs (102 atoms): 732 to 2,027 s each on 16 vCPUs (AMD EPYC, Intel Xeon).", "search for a cluster's structures at the lone adatom's depth, on the learned potential PET-MAD-S v1.6.0, 3 runs (102 atoms): 85 to 132 s each on 16 vCPUs (AMD EPYC, Intel Xeon).", "search for a cluster's structures at the lone adatom's depth, on the learned potential PET-OMat-S v1.0.0, 3 runs (102 atoms): 181 to 254 s each on 16 vCPUs (AMD EPYC).", "r²SCAN+rVV10 points of a first look at a cluster (first steps chosen on PET-OMat-S v1.0.0, corrected to them), in the DFT code, 5 runs (102 atoms): 20 to 36 s each on one H100.", "r²SCAN+rVV10 points that relax a cluster (first steps chosen on PET-OMat-S v1.0.0, corrected to them), in the DFT code, 2 runs (102 atoms): 19 to 40 s each on one H100.", "r²SCAN+rVV10 points of a first look at a cluster (first steps chosen on PET-MAD-S v1.6.0, corrected to them), in the DFT code, 2 runs (102 atoms): 23 to 33 s each on one H100.", "r²SCAN+rVV10 points that relax a cluster (first steps chosen on PET-MAD-S v1.6.0, corrected to them), in the DFT code (102 atoms): 77 s on one H100.", "r²SCAN+rVV10 points that relax a cluster, with the search for lower states (first steps chosen on PET-OMat-S v1.0.0, corrected to them), in the DFT code (102 atoms): 31 s on one H100.", "r²SCAN+rVV10 points that relax a cluster, with the search for lower states (first steps chosen on PET-MAD-S v1.6.0, corrected to them), in the DFT code (102 atoms): 66 s on one H100.", "PBEsol points that relax a cluster, with the search for lower states (first steps chosen on PET-OMat-S v1.0.0, corrected to them), in the DFT code (102 atoms): 175 s on 16 vCPUs (AMD EPYC).", "rev-vdW-DF2 points that relax a cluster, with the search for lower states (first steps chosen on PET-OMat-S v1.0.0, corrected to them), in the DFT code (102 atoms): 458 s on 16 vCPUs (Intel Xeon).", "r²SCAN+rVV10 single points of a cluster lifted off its slab, with the search for lower states, in the DFT code, 2 runs (3 atoms): 260 to 291 s each on 8 vCPUs (AMD EPYC, Intel Xeon).", "PBEsol points that relax a cluster, with the search for lower states, in the DFT code (102 atoms): 345 s on 16 vCPUs (AMD EPYC).", "rev-vdW-DF2 points that relax a cluster, with the search for lower states, in the DFT code (102 atoms): 488 s on 16 vCPUs (Intel Xeon)."]}